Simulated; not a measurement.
{"formula": "Mg6MnN5", "space_group": "P6_3/mcm", "property": "altermagnetism and spin splitting", "method": {"name": "r²SCAN", "program": "dft", "known_error": "Its classing of a given order agreed with a second analysis for all 137 antiferromagnets in our tests, so it is as sure as the calculated order and structure."}, "notes": ["These values belong to the calculated collinear order, which may well not be the real one, and another order would have others.", "In the calculated order, spins are opposed in all of the Mn–Mn pairs at 5.46 Å and in none at 5.57 Å. The real crystal's pattern can be another.", "The remaining notes are on the crystal's structure and ground state.", "r²SCAN can choose the wrong magnetic order, or give one to a crystal that really has none."], "caution": "The crystal's structure or ground state is in some doubt; see the notes after the results.", "values": {"is_altermagnet": false, "largest_spin_moment_within_a_sphere_μB": 1.52}, "structure": {"cell": {"a": 5.569, "c": 10.917}, "sites": [["Mg", "12k", 0.407, 0, 0.1157], ["Mn", "2a", 0, 0, 0.25], ["N", "4d", "1/3", "2/3", 0], ["N", "6g", 0.6878, 0, 0.25]], "relaxed_in": "r²SCAN", "starting_structure": "a guess, made by putting other elements into another crystal's structure, and relaxing or resizing it with learned potentials"}, "ground_state": {"method": "r²SCAN", "program": "dft", "energy_above_hull_meV_per_atom": 100, "magnetic_order": "antiferromagnetic"}, "notes_on_the_results": {"notes": ["It isn't an altermagnet, since an inversion takes one spin's atoms to the other's, which makes the two spins' bands the same at every k-point. None of the orders that were searched is one.", "The remaining notes are on the crystal's structure and ground state.", "Without a U, the gap in r²SCAN of a compound with moments on an open d shell can be several times too narrow."]}}